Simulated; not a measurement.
{"material": "Cmcm Fe₃Al₂Si₄(010) on P2₁/c As₂S₃(010)", "family": "metals on semiconductors and insulators", "design": {"substrate": "As2S3", "film": "Fe3Al2Si4", "fit": 1}, "method": "One abrupt interface between two stoichiometric slabs in vacuum, at 0 K, with the film strained to the substrate. Indices are on the axes of each space group's standard setting. Each crystal was relaxed beforehand in r²SCAN+rVV10 in VASP. The learned potential PET-MAD ranked its faces and endings, and with D3 chose the arrangement, and but for magnetic metals and some other magnets set the film's thinning and inner displacements and each slab's far face, which DFT holds as they are. r²SCAN+rVV10 in our DFT code (PAW, 480 eV, dipole correction) relaxed up to 6 Å on each side of the interface, and the same atoms of each slab alone, for up to three pairs of endings. The values are those of the pair with the highest work of separation less the cost of its two cuts, which is the potential's less what the bare slabs gain in DFT. Band edges are those of the unstrained bulk crystals in HSE06, plus any spin–orbit shift from r²SCAN in VASP, lined up by the atoms' potentials in each slab's middle, and followed to the interface along any field there.", "check_against_measurements": {"summary": "The barriers were compared with published measurements on 249 pairs, whatever face was measured and with a pair's two barriers related by its measured gap, and were 0.45 eV off for electrons and 0.53 for holes (root mean square), with the largest misses on wide gaps. Their differences between two substrates under one metal beat predicting none, though for electrons only narrowly without the gaps of over 5 eV, but those between two metals on one substrate didn't: they were 0.44 eV off against 0.38, though 70% of those measured at 0.2 eV or more had the right sign. The works were compared with those of 62 pairs, mostly from liquid drops on ceramics or glass and then raised by 28% (the median by which the solid metals' calculated surface energies exceed their liquids' measured surface tensions), and were 0.76 J/m² too high on average, most of all on nitrides, SiC and diamond, and their differences were worse than predicting none (1.04 against 0.54 J/m²). The dipole is unchecked. Where two metals' barriers were calculated to differ by 0.65 eV or more, the measured difference was typically a third of that, so a ranking of metals is the calculation's, and may not hold in real contacts. The 25 electron barriers that were calculated at 0.6 eV or less, with 1.5 eV or more for holes, were 0.5 eV too low on average. About a fifth of the library was added after this comparison: most of its magnets, ordered alloys and semimetals, every crystal of over 24 atoms, and those with Pr, Nd or a noble gas. Eleven electron barriers with those metals, seven of them Cr's, were then 0.77 eV off, or 0.43 without Cr on BN, which was 2.2 eV too low. Three more were stopped unfinished.", "properties": {"electron barrier": {"bar": "missed, with an error in a change of substrate of 0.63 eV, against a bar of 0.40 and 1.31 for predicting no change", "least_change_taken_as_resolved": "0.65 eV"}, "hole barrier": {"bar": "missed, with an error in a change of substrate of 0.80 eV, against a bar of 0.40 and 1.71 for predicting no change", "least_change_taken_as_resolved": "0.8 eV"}}, "failed": {"a barrier's change between two metals on one substrate": "an error of 0.44 eV, against a bar of 0.40 and 0.38 for predicting no change", "work of separation": "an error in a change of 1.04 J/m², against a bar of 0.45 and 0.54 for predicting no change"}}, "known_limit": "Against measurements of liquid metals on crystals with a gap, this method's works of separation did worse than predicting no change. They are those of ideal, clean faces, and can be many times the measured ones, above all on diamond, SiC and nitrides.", "warnings": ["Nothing tests how far the two crystals would react in time, or whether this interface could be grown. Other faces, endings or oxygen contents can give very different values."], "caution": "Some of these results are doubtful; see the notes after them.", "substrate": {"formula": "As2S3", "space_group": "P2_1/c", "lattice_lengths_A": [4.258, 9.609, 12.206], "face": "(010)", "cells_in_the_ending": 1, "outer_planes_before_relaxing": "S₂, As₂S at 0.9 Å, As₂S at 2.0 Å, S₂ at 2.7 Å", "on_the_relaxed_bare_face": "each element's outermost atom lies at a depth of 0.0 Å for S and 0.7 Å for As", "hse06_gap_eV": 2.7, "r2scan_rvv10_gap_without_spin_orbit_coupling_eV": 2.06, "spin_orbit_coupling_included": true, "bare_ionisation_energy_eV": 6.29, "bare_electron_affinity_eV": 3.59}, "film": {"formula": "Fe3Al2Si4", "space_group": "Cmcm", "lattice_lengths_A": [3.621, 12.104, 9.961], "face": "(010)", "cells_in_the_ending": 1, "outer_planes_before_relaxing": "Al₂, Fe₃ at 1.1 Å, Si₂ at 1.5 Å, Si₂ at 2.3 Å", "on_the_relaxed_bare_face": "each element's outermost atom lies at a depth of 0.0 Å for Al, 1.1 Å for Fe and 1.4 Å for Si", "note": "The lattice lengths are the unstrained crystal's, and the bare levels the strained film's.", "bare_work_function_eV": 4.16}, "fit": "4 cells of Fe₃Al₂Si₄(010) on 3 of As₂S₃(010), with [201] along [001], in 146.5 Å² and 264 atoms; the film is strained by +3.9% and −2.2% in the plane and +0.1% along its normal", "values": {"electron_barrier_eV": 0.77, "hole_barrier_eV": 1.94, "work_of_separation_J_per_m2": 1.68, "shortest_distance_across_A": 2.18, "interface_dipole_eV": -0.2}, "standard_errors": {"work_of_separation_J_per_m2": 0.07, "electron_barrier_eV": 0.17, "hole_barrier_eV": 0.17, "interface_dipole_eV": 0.34, "shortest_distance_across_A": 0.01}, "definitions": {"electron_barrier_eV": "The substrate's conduction edge less the Fermi level.", "hole_barrier_eV": "The Fermi level less the substrate's valence edge.", "work_of_separation_J_per_m2": "The energy to part the interface into two relaxed slabs, with the film still strained.", "shortest_distance_across_A": "The shortest distance between an atom of the substrate and one of the film.", "interface_dipole_eV": "How far joining raises the film's levels against the substrate's, from where a common vacuum level puts them.", "standard_errors": "Rough allowances for tied endings, a field in a slab, charge in r²SCAN's bands or a semimetal's gap on the k-mesh. They aren't statistical, and leave out the method's own error."}, "search": ["the learned potential PET-MAD, with D3's dispersion, relaxed 30 placings of 3 pairs of endings, and has a work of separation of 1.89 J/m² for this one", "As₂S₃ ends, before relaxing and in one cell of its face, in S₂, As₂S at 0.9 Å, As₂S at 2.0 Å, S₂ at 2.7 Å", "Fe₃Al₂Si₄ ends, before relaxing and in one cell of its face, in Al₂, Fe₃ at 1.1 Å, Si₂ at 1.5 Å, Si₂ at 2.3 Å"], "other_endings": ["in the same DFT with Fe₃Al₂Si₄ ending in Al₂Si, Fe₃ at 1.2 Å, Si₂ at 1.6 Å, Si₂ at 2.5 Å, which ranks 0.00 J/m² behind: electron barrier 1.10 eV, hole barrier 1.60 eV, dipole −0.87 eV and work of separation 1.53 J/m², with a bare work function of 3.83 eV for Fe₃Al₂Si₄ and Si–S nearest across (its joined cell's furthest atom, of As, moved 2.74 Å; less sure, for a rearranged joined cell and the start of a reaction or of mixing)", "another pair of endings ties with the first, in this ranking or in the potential's alone, so its values could have come first"], "bonding": "shortest distance across 2.18 Å (Fe–As, the film's atom first); contacts within 1.17 times their covalent radii and 0.7 Å of both atoms' shortest: Fe–As 2.7 per nm² at 2.18–2.55 Å, Al–S 6.8 per nm² at 2.19–2.46 Å, Fe–S 4.1 per nm² at 2.23–2.30 Å, Al–As 1.4 per nm² at 2.50–2.65 Å", "structure": {"cell_A": [[4.169, 11.472, 0.0], [-12.773, 0.0, 0.0], [0.0, 0.0, 44.8]], "symbols": "S S As As S S As As S S S S As As S S As As S S S S As As S S As As S S S S As As S S As As S S S S As As S S As As S S S S As As S S As As S S S S As As S S As As S S S S As As S S As As S S S S As As S S As As S S S S As As S S As As S S S S As As S S As As S S S S As As S S As As S S Si Si Al Al Fe Fe Fe Si Si Si Si Si Si Fe Fe Fe Al Al Si Si Al Al Fe Fe Fe Si Si Si Si Si Si Fe Fe Fe Al Al Si Si Al Al Fe Fe Fe Si Si Si Si Si Si Fe Fe Fe Al Al Si Si Al Al Fe Fe Fe Si Si Si Si Si Si Fe Fe Fe Al Al Si Si Al Al Fe Fe Fe Si Si Si Si Si Si Fe Fe Fe Al Al Si Si Al Al Fe Fe Fe Si Si Si Si Si Si Fe Fe Fe Al Al Si Si Al Al Fe Fe Fe Si Si Si Si Si Si Fe Fe Fe Al Al Si Si Al Al Fe Fe Fe Si Si Si Si Si Si Fe Fe Fe Al Al", "substrate_atoms": 120, "positions_from_the_learned_potential_A": [[-8.41, 9.72, 6.86], [-8.36, 4.65, 6.96], [-6.92, 11.31, 7.54], [-6.85, 3.08, 7.64], [-6.05, 7.18, 7.86], [-8.14, 1.44, 8.58], [-4.77, 8.82, 8.84], [-4.75, 5.61, 8.9], [-6.29, 10.38, 9.49], [-6.23, 4.01, 9.61], [-6.49, 7.48, 11.67], [-6.44, 1.14, 11.85], [-7.96, 5.89, 12.4], [-7.95, 2.69, 12.52], [-4.59, 10.07, 12.67], [-6.67, 4.33, 13.5], [-5.86, 8.43, 13.65], [-5.79, 0.15, 13.77], [-4.35, 6.88, 14.32], [-4.32, 1.75, 14.5], [-8.54, 9.72, 16.47], [-8.51, 4.6, 16.65], [-7.07, 11.32, 17.2], [-7.0, 3.04, 17.33], [-6.19, 7.14, 17.47], [-8.27, 1.4, 18.31], [-4.92, 8.78, 18.45], [-4.9, 5.58, 18.57], [-6.43, 10.33, 19.12], [-6.37, 3.99, 19.3], [-6.21, 7.77, 21.62], [-6.66, 1.07, 21.59], [-7.58, 6.03, 21.55], [-8.05, 2.81, 21.88], [-5.01, 10.12, 23.88], [-6.45, 4.39, 22.8], [-6.82, 8.82, 23.61], [-6.88, 0.24, 23.65], [-5.95, 7.3, 25.1], [-5.68, 1.98, 24.89], [-4.15, 9.72, 6.86], [-4.1, 4.65, 6.96], [-2.66, 11.31, 7.54], [-2.59, 3.08, 7.64], [-1.79, 7.18, 7.86], [-3.88, 1.44, 8.58], [-0.51, 8.82, 8.84], [-0.49, 5.61, 8.9], [-2.03, 10.38, 9.49], [-1.97, 4.01, 9.61], [-2.23, 7.48, 11.67], [-2.18, 1.14, 11.85], [-3.71, 5.89, 12.4], [-3.69, 2.69, 12.52], [-0.33, 10.07, 12.67], [-2.42, 4.33, 13.5], [-1.6, 8.43, 13.65], [-1.53, 0.15, 13.77], [-0.09, 6.88, 14.32], [-0.06, 1.75, 14.5], [-4.29, 9.72, 16.47], [-4.25, 4.6, 16.65], [-2.81, 11.32, 17.2], [-2.74, 3.04, 17.33], [-1.93, 7.14, 17.47], [-4.01, 1.4, 18.31], [-0.66, 8.78, 18.45], [-0.64, 5.58, 18.57], [-2.17, 10.33, 19.12], [-2.11, 3.99, 19.3], [-2.16, 6.72, 21.87], [-3.36, 2.44, 22.09], [-3.91, 6.28, 23.32], [-4.37, 4.4, 21.75], [-1.05, 10.31, 23.74], [-3.44, 4.77, 25.01], [-3.58, 8.7, 25.27], [-2.48, 1.08, 23.68], [-0.98, 7.1, 25.04], [-1.23, 2.51, 24.95], [0.11, 9.72, 6.86], [0.16, 4.65, 6.96], [1.6, 11.31, 7.54], [-11.11, 3.08, 7.64], [2.47, 7.18, 7.86], [0.38, 1.44, 8.58], [-9.02, 8.82, 8.84], [-9.0, 5.61, 8.9], [2.23, 10.38, 9.49], [-10.49, 4.01, 9.61], [2.02, 7.48, 11.67], [-10.69, 1.14, 11.85], [0.55, 5.89, 12.4], [0.57, 2.69, 12.52], [-8.85, 10.07, 12.67], [-10.93, 4.33, 13.5], [2.65, 8.43, 13.65], [-10.05, 0.15, 13.77], [-8.61, 6.88, 14.32], [-8.58, 1.75, 14.5], [-0.03, 9.72, 16.47], [0.0, 4.6, 16.65], [1.45, 11.32, 17.2], [-11.26, 3.04, 17.33], [2.33, 7.14, 17.47], [0.24, 1.4, 18.31], [-9.17, 8.78, 18.45], [-9.15, 5.58, 18.57], [2.09, 10.33, 19.12], [-10.63, 3.99, 19.3], [0.99, 7.2, 21.96], [-11.57, 0.63, 23.36], [-0.5, 5.85, 23.08], [0.46, 2.71, 23.42], [2.93, 9.66, 23.65], [1.18, 4.19, 25.04], [2.13, 7.63, 23.85], [-10.61, 0.05, 25.33], [-8.83, 6.19, 23.63], [-8.97, 2.53, 23.83], [-11.72, 1.54, 37.94], [-7.46, 4.42, 36.76], [-7.69, 10.75, 36.81], [-9.43, 0.94, 36.81], [-11.72, 1.55, 35.58], [-7.48, 2.31, 35.55], [-5.34, 3.65, 35.55], [-9.75, 2.89, 35.25], [-0.92, 0.2, 35.25], [-5.34, 1.54, 34.45], [-10.65, 0.11, 34.27], [-8.41, 1.63, 33.55], [-4.41, 4.33, 33.55], [-10.64, 2.24, 33.17], [-0.03, 0.85, 33.17], [-6.41, 2.98, 33.12], [-6.29, 5.21, 32.04], [-8.68, 3.62, 32.04], [-10.63, 0.12, 31.93], [-6.4, 2.99, 30.8], [-6.58, 9.35, 30.69], [-4.23, 10.95, 30.7], [-10.63, 0.1, 29.57], [-6.39, 0.9, 29.55], [-4.24, 2.24, 29.54], [-8.62, 1.45, 29.21], [-8.45, 10.22, 29.2], [-6.39, 3.0, 28.44], [-11.72, 1.56, 28.01], [-9.5, 3.05, 27.59], [-5.59, 5.77, 27.58], [-9.56, 0.84, 27.18], [-7.52, 10.84, 27.18], [-5.29, 1.53, 27.09], [-5.36, 3.95, 26.0], [-7.8, 2.4, 25.84], [-5.4, 10.14, 37.94], [-5.31, 1.55, 36.76], [-5.54, 7.88, 36.81], [-3.11, 9.54, 36.81], [-5.4, 10.15, 35.58], [-1.16, 10.91, 35.55], [-3.19, 0.78, 35.55], [-7.59, 0.02, 35.25], [-7.38, 8.8, 35.25], [0.99, 10.15, 34.45], [-4.33, 8.71, 34.27], [-2.09, 10.23, 33.55], [-2.26, 1.46, 33.55], [-4.32, 10.84, 33.17], [-6.48, 9.45, 33.17], [-4.26, 0.11, 33.12], [-4.13, 2.34, 32.04], [-6.53, 0.75, 32.04], [-4.31, 8.72, 31.93], [-4.24, 0.12, 30.82], [-4.42, 6.48, 30.68], [-2.07, 8.09, 30.69], [-4.31, 8.74, 29.58], [-0.07, 9.46, 29.62], [2.09, 10.85, 29.58], [-2.29, 10.14, 29.26], [-6.27, 7.42, 29.18], [-4.24, 0.11, 28.49], [-5.37, 10.13, 28.0], [-7.3, 0.27, 27.43], [-3.34, 2.88, 27.48], [-3.2, 9.49, 27.28], [-5.25, 7.97, 27.1], [1.01, 10.1, 27.23], [-3.13, 0.77, 26.04], [-1.18, 10.6, 26.02], [-3.25, 7.28, 37.94], [1.01, 10.15, 36.76], [-3.39, 5.02, 36.81], [-0.96, 6.68, 36.81], [-3.25, 7.28, 35.58], [0.99, 8.04, 35.55], [3.13, 9.38, 35.55], [-1.27, 8.63, 35.25], [-5.23, 5.93, 35.25], [-9.64, 7.28, 34.45], [-2.18, 5.85, 34.27], [0.07, 7.37, 33.55], [-8.71, 10.06, 33.55], [-2.17, 7.98, 33.17], [-4.33, 6.58, 33.17], [2.06, 8.71, 33.12], [2.19, 10.95, 32.04], [-0.21, 9.35, 32.04], [-2.16, 5.85, 31.93], [2.05, 8.72, 30.84], [-2.28, 3.6, 30.67], [0.08, 5.2, 30.71], [-2.15, 5.83, 29.58], [2.08, 6.6, 29.62], [-8.52, 7.98, 29.57], [-0.17, 7.19, 29.26], [-4.18, 4.49, 29.19], [2.13, 8.72, 28.54], [-3.16, 7.31, 28.08], [-0.99, 8.81, 27.64], [2.98, 11.44, 27.49], [-1.04, 6.55, 27.21], [-3.32, 5.19, 27.19], [-9.64, 7.27, 27.16], [3.25, 9.53, 25.94], [0.86, 7.98, 26.09], [-1.1, 4.41, 37.94], [-9.62, 7.28, 36.76], [-1.24, 2.15, 36.81], [1.19, 3.81, 36.81], [-1.1, 4.41, 35.58], [-9.63, 5.17, 35.55], [-7.49, 6.52, 35.55], [0.88, 5.76, 35.25], [-3.08, 3.07, 35.25], [-7.49, 4.41, 34.45], [-0.02, 2.98, 34.27], [-10.56, 4.5, 33.55], [-6.56, 7.19, 33.55], [-0.02, 5.11, 33.17], [-2.18, 3.72, 33.17], [-8.56, 5.85, 33.12], [-8.44, 8.08, 32.04], [1.94, 6.48, 32.04], [-0.01, 2.98, 31.93], [-8.56, 5.85, 30.84], [-0.13, 0.75, 30.67], [-10.53, 2.34, 30.68], [-0.05, 2.99, 29.55], [-8.57, 3.71, 29.58], [-6.43, 5.13, 29.59], [-10.82, 4.34, 29.23], [-1.99, 1.63, 29.17], [-8.56, 5.88, 28.53], [-1.17, 4.37, 27.94], [1.18, 5.99, 27.59], [-7.65, 8.58, 27.45], [1.02, 3.74, 27.21], [-1.06, 2.21, 27.12], [-7.54, 4.44, 27.18], [-7.8, 6.4, 25.83], [-9.8, 4.95, 26.09]], "relaxed_positions_A": [[-8.41, 9.72, 6.86], [-8.36, 4.65, 6.96], [-6.92, 11.31, 7.54], [-6.85, 3.08, 7.64], [-6.05, 7.18, 7.86], [-8.14, 1.44, 8.58], [-4.77, 8.82, 8.84], [-4.75, 5.61, 8.9], [-6.29, 10.38, 9.49], [-6.23, 4.01, 9.61], [-6.49, 7.48, 11.67], [-6.44, 1.14, 11.85], [-7.96, 5.89, 12.4], [-7.95, 2.69, 12.52], [-4.59, 10.07, 12.67], [-6.67, 4.33, 13.5], [-5.86, 8.43, 13.65], [-5.79, 0.15, 13.77], [-4.35, 6.88, 14.32], [-4.32, 1.75, 14.5], [-8.54, 9.72, 16.47], [-8.51, 4.6, 16.65], [-7.07, 11.32, 17.2], [-7.0, 3.04, 17.33], [-6.19, 7.14, 17.47], [-8.27, 1.4, 18.31], [-4.92, 8.78, 18.45], [-4.9, 5.58, 18.57], [-6.43, 10.33, 19.12], [-6.37, 3.99, 19.3], [-6.23, 7.79, 21.61], [-6.64, 1.11, 21.54], [-7.62, 6.09, 21.56], [-8.03, 2.86, 21.9], [-4.98, 10.14, 23.91], [-6.45, 4.4, 22.84], [-6.79, 8.83, 23.64], [-6.85, 0.27, 23.58], [-5.93, 7.27, 25.12], [-5.68, 1.98, 24.9], [-4.15, 9.72, 6.86], [-4.1, 4.65, 6.96], [-2.66, 11.31, 7.54], [-2.59, 3.08, 7.64], [-1.79, 7.18, 7.86], [-3.88, 1.44, 8.58], [-0.51, 8.82, 8.84], [-0.49, 5.61, 8.9], [-2.03, 10.38, 9.49], [-1.97, 4.01, 9.61], [-2.23, 7.48, 11.67], [-2.18, 1.14, 11.85], [-3.71, 5.89, 12.4], [-3.69, 2.69, 12.52], [-0.33, 10.07, 12.67], [-2.42, 4.33, 13.5], [-1.6, 8.43, 13.65], [-1.53, 0.15, 13.77], [-0.09, 6.88, 14.32], [-0.06, 1.75, 14.5], [-4.29, 9.72, 16.47], [-4.25, 4.6, 16.65], [-2.81, 11.32, 17.2], [-2.74, 3.04, 17.33], [-1.93, 7.14, 17.47], [-4.01, 1.4, 18.31], [-0.66, 8.78, 18.45], [-0.64, 5.58, 18.57], [-2.17, 10.33, 19.12], [-2.11, 3.99, 19.3], [-2.15, 6.84, 21.8], [-3.32, 2.48, 22.06], [-3.9, 6.31, 23.26], [-4.4, 4.42, 21.74], [-1.05, 10.3, 23.72], [-3.44, 4.79, 25.01], [-3.57, 8.65, 25.32], [-2.51, 1.09, 23.66], [-0.93, 7.12, 25.02], [-1.24, 2.49, 24.92], [0.11, 9.72, 6.86], [0.16, 4.65, 6.96], [1.6, 11.31, 7.54], [-11.11, 3.08, 7.64], [2.47, 7.18, 7.86], [0.38, 1.44, 8.58], [-9.02, 8.82, 8.84], [-9.0, 5.61, 8.9], [2.23, 10.38, 9.49], [-10.49, 4.01, 9.61], [2.02, 7.48, 11.67], [-10.69, 1.14, 11.85], [0.55, 5.89, 12.4], [0.57, 2.69, 12.52], [-8.85, 10.07, 12.67], [-10.93, 4.33, 13.5], [2.65, 8.43, 13.65], [-10.05, 0.15, 13.77], [-8.61, 6.88, 14.32], [-8.58, 1.75, 14.5], [-0.03, 9.72, 16.47], [0.0, 4.6, 16.65], [1.45, 11.32, 17.2], [-11.26, 3.04, 17.33], [2.33, 7.14, 17.47], [0.24, 1.4, 18.31], [-9.17, 8.78, 18.45], [-9.15, 5.58, 18.57], [2.09, 10.33, 19.12], [-10.63, 3.99, 19.3], [1.03, 7.21, 21.88], [-11.59, 0.63, 23.36], [-0.54, 5.9, 23.0], [0.46, 2.74, 23.41], [2.98, 9.68, 23.63], [1.17, 4.19, 25.07], [2.14, 7.66, 23.77], [-10.66, 0.08, 25.36], [-8.81, 6.2, 23.63], [-8.97, 2.51, 23.83], [-11.72, 1.54, 37.99], [-7.46, 4.42, 36.81], [-7.69, 10.75, 36.86], [-9.43, 0.94, 36.86], [-11.72, 1.55, 35.63], [-7.48, 2.31, 35.6], [-5.33, 3.65, 35.6], [-9.74, 2.89, 35.3], [-0.92, 0.2, 35.3], [-5.33, 1.54, 34.5], [-10.64, 0.11, 34.32], [-8.4, 1.63, 33.6], [-4.41, 4.33, 33.6], [-10.64, 2.24, 33.22], [-0.02, 0.85, 33.22], [-6.4, 2.98, 33.17], [-6.28, 5.21, 32.09], [-8.68, 3.62, 32.09], [-10.63, 0.12, 31.98], [-6.4, 2.99, 30.83], [-6.57, 9.35, 30.73], [-4.22, 10.96, 30.73], [-10.59, 0.06, 29.57], [-6.4, 0.89, 29.56], [-4.27, 2.24, 29.57], [-8.63, 1.45, 29.22], [-8.45, 10.21, 29.22], [-6.4, 2.97, 28.42], [-11.76, 1.52, 28.12], [-9.45, 3.09, 27.63], [-5.58, 5.76, 27.6], [-9.63, 0.9, 27.2], [-7.52, 10.83, 27.21], [-5.29, 1.49, 27.11], [-5.34, 3.94, 26.01], [-7.78, 2.42, 25.85], [-5.4, 10.15, 37.99], [-5.31, 1.55, 36.81], [-5.54, 7.88, 36.86], [-3.11, 9.54, 36.86], [-5.4, 10.15, 35.63], [-1.16, 10.91, 35.6], [-3.18, 0.78, 35.6], [-7.59, 0.02, 35.3], [-7.38, 8.8, 35.3], [0.99, 10.15, 34.5], [-4.32, 8.71, 34.32], [-2.08, 10.23, 33.6], [-2.26, 1.46, 33.6], [-4.32, 10.85, 33.22], [-6.48, 9.45, 33.22], [-4.25, 0.11, 33.17], [-4.13, 2.34, 32.09], [-6.52, 0.75, 32.09], [-4.31, 8.72, 31.98], [-4.24, 0.12, 30.87], [-4.41, 6.49, 30.7], [-2.08, 8.08, 30.71], [-4.35, 8.78, 29.59], [-0.04, 9.46, 29.66], [2.09, 10.86, 29.6], [-2.28, 10.13, 29.27], [-6.29, 7.41, 29.19], [-4.24, 0.11, 28.54], [-5.33, 10.16, 27.93], [-7.34, 0.24, 27.44], [-3.35, 2.89, 27.5], [-3.15, 9.42, 27.31], [-5.24, 7.98, 27.12], [0.99, 10.14, 27.25], [-3.13, 0.79, 26.06], [-1.19, 10.6, 26.01], [-3.24, 7.28, 37.99], [1.01, 10.15, 36.81], [-3.39, 5.02, 36.86], [-0.96, 6.68, 36.86], [-3.25, 7.28, 35.63], [0.99, 8.04, 35.6], [3.14, 9.39, 35.6], [-1.27, 8.63, 35.3], [-5.22, 5.94, 35.3], [-9.63, 7.28, 34.5], [-2.17, 5.85, 34.32], [0.07, 7.37, 33.6], [-8.71, 10.06, 33.6], [-2.17, 7.98, 33.22], [-4.33, 6.58, 33.22], [2.07, 8.71, 33.17], [2.19, 10.95, 32.09], [-0.2, 9.35, 32.09], [-2.16, 5.85, 31.98], [2.05, 8.71, 30.87], [-2.28, 3.59, 30.72], [0.09, 5.21, 30.74], [-2.11, 5.78, 29.59], [2.09, 6.59, 29.62], [-8.55, 7.98, 29.59], [-0.16, 7.2, 29.26], [-4.17, 4.49, 29.21], [2.11, 8.72, 28.52], [-3.21, 7.28, 28.2], [-0.93, 8.83, 27.66], [2.98, 11.45, 27.5], [-1.1, 6.61, 27.24], [-3.3, 5.19, 27.22], [-9.63, 7.26, 27.19], [3.22, 9.51, 25.97], [0.91, 7.98, 26.09], [-1.09, 4.41, 37.99], [-9.61, 7.29, 36.81], [-1.24, 2.15, 36.86], [1.19, 3.81, 36.86], [-1.1, 4.41, 35.63], [-9.63, 5.17, 35.6], [-7.49, 6.52, 35.6], [0.88, 5.76, 35.3], [-3.07, 3.07, 35.3], [-7.48, 4.41, 34.5], [-0.02, 2.98, 34.32], [-10.55, 4.5, 33.6], [-6.56, 7.2, 33.6], [-0.02, 5.11, 33.22], [-2.17, 3.72, 33.22], [-8.56, 5.85, 33.17], [-8.43, 8.08, 32.09], [1.95, 6.48, 32.09], [-0.01, 2.98, 31.98], [-8.56, 5.85, 30.88], [-0.12, 0.76, 30.69], [-10.55, 2.33, 30.69], [-0.08, 3.04, 29.56], [-8.54, 3.71, 29.62], [-6.43, 5.13, 29.61], [-10.8, 4.34, 29.25], [-2.0, 1.63, 29.17], [-8.55, 5.87, 28.56], [-1.1, 4.42, 27.85], [1.14, 5.96, 27.59], [-7.64, 8.57, 27.48], [1.09, 3.67, 27.25], [-1.07, 2.24, 27.14], [-7.53, 4.45, 27.21], [-7.8, 6.41, 25.86], [-9.79, 4.97, 26.09]], "largest_force_eV_per_A": 0.058}, "notes_on_the_results": {"warnings": ["The joined cell has rearranged, moving an atom of As in As₂S₃ by 2.9 Å, and another search could end elsewhere.", "The crystals have begun to react or mix, and the values include that. These atoms have lost at least half of their shortest bonds to their own crystal, and are bonded to the other: 5 S of As₂S₃ (from As to Al) and 2 S of As₂S₃ (from As to Fe)."]}, "run_times": ["structure search with the learned potential PET-MAD and D3 (264 atoms): 1,246 s on 16 vCPUs (AMD EPYC).", "r²SCAN+rVV10 potentials and edges of a bulk crystal in our DFT code (20 atoms): 8 s on 16 vCPUs (AMD EPYC).", "HSE06 band edges of a bulk crystal in our DFT code (20 atoms): 20 s on 16 vCPUs (AMD EPYC).", "r²SCAN+rVV10 relaxation of a slab in our DFT code, 5 runs (120 to 264 atoms): 110 to 3,753 s each on 16 vCPUs (Intel Xeon).", "r²SCAN+rVV10 single point of a slab in our DFT code, 2 runs (264 atoms): 464 to 549 s each on 60 vCPUs (Intel Xeon).", "r²SCAN+rVV10 single point of a slab in our DFT code, 3 runs (120 to 144 atoms): 184 to 291 s each on 16 vCPUs (Intel Xeon)."]}